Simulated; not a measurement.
{"property": "nucleation of a metal on a surface: a small cluster, flat against heaped", "metal": "Co", "atoms": 6, "substrate": "monolayer 1T-PtSe₂", "series": ["Co clusters on monolayer 1T-PtSe₂, by the number of atoms", "Clusters of 6 atoms on monolayer 1T-PtSe₂, by the metal", "Clusters of 6 Co atoms, by the substrate"], "slab": "It's one free-standing layer. Its cell has 48 atoms.", "method": "Plane-wave PAW DFT, with a dipole correction, a 2×2 k-mesh and 0.03 eV of Gaussian smearing, from which the energies are extrapolated to none. r²SCAN+rVV10 (cutoff 570 eV) chose the structures. PBEsol (420 eV) and rev-vdW-DF2 (420 eV) relaxed those again wherever they give a value, with no wider search. Each of these has its own lattice constant. HSE06+D3(BJ) (420 eV) gives single points on r²SCAN+rVV10's structures. In the DFT code each final energy had a search for lower electronic states with collinear spins, which doesn't try every magnetic order. There is no spin–orbit, zero-point or thermal term, and no vibrations were calculated. The free atom is in each method's lowest state, which needn't be the real atom's.", "search": "The learned potentials PET-MAD-S v1.6.0 and PET-OMat-S v1.0.0 (with D3) and a third one relaxed 598 random, grown and altered starts, some of them as deep as the lone adatom, and any that split or came within 4.3 Å of its periodic image was dropped. r²SCAN+rVV10 at 450 eV on a 1×1 k-mesh shifted off Γ began to relax 38 of their low structures, and went on with 12, of which 5 had the full settings. A potential also chose some of the relaxations' steps, but every structure here ends on DFT's own forces (at most 0.06 eV/Å, or 0.08 in the other relaxed methods). The lone adatom was relaxed from a structure that another search had found. The lone adatom was relaxed from a structure that another search had found.", "definitions": "A cluster is heaped if an atom sits on top of others, or stands over 1.2 Å above one and clearly further from the slab, so an upright one counts. Any other is called flat, and can be tilted, puckered or even three-dimensional. Either may be a saddle. One under which a bond of the slab has parted counts apart, as reacted. Reactions, alloying and defects weren't searched for. But for their difference, the energies are of the lower of flat and heaped, and a positive binding is a gain.", "known_errors": "This method missed our own marks against measurements. In r²SCAN+rVV10, dimers' binding on metals had a median error of 47% (0.09 eV; always guessing the measured median gives 34%), too strong in 6 of 14, with the right sign in 10 of 11 changes over 0.1 eV. Lone atoms' binding, nearly all on metals, had a median error of 26% (0.53 eV; always guessing the measured median gives 15%), too strong in 21 of 26, with the right sign in 48 of 62 changes over 0.1 eV. Whether the flat cluster of six is the lower gave the observed wetting in 50 of 59 pairs, and wrongly said 'wets' in 9 and 'does not wet' in 0, while guessing that metals alone are wetted gets 50. No nitride, silica or passivated face was among these. A search of twice the effort from another seed, on 25 random pairs of this sort, ended over 0.1 eV lower for 8 of 129 structures and as much higher for 1 (by at most 1.2 eV, or 11% of that one's binding against free atoms). It found 6 forms that the first hadn't, and missed 3. With a denser mesh (and a metal one layer thicker) or a wider sheet, the binding per atom of 12 clusters of four against free atoms moved by at most 0.09 eV (2%). Heaped less flat moved by at most 0.11 eV (10% of its mean size), but for one case whose new search missed the lowest heap, by 2.0 eV.", "doubts": ["Some of these results are doubtful; see the notes after them."], "note": "Its flat form's atoms differ in height by 1.6 Å, so that form isn't a level layer.", "energies_eV": {"heaped less flat, for the whole cluster (positive if flat is lower)": {"r²SCAN+rVV10": -0.14, "HSE06+D3(BJ)": 0.1}, "binding per atom, against lone adatoms": {"r²SCAN+rVV10": 0.5, "HSE06+D3(BJ)": 0.29}, "binding of the last atom, against a lone adatom": {"r²SCAN+rVV10": 1.12}, "energy per atom over the bulk metal": {"r²SCAN+rVV10": 1.87, "PBEsol": 1.93, "rev-vdW-DF2": 1.87}, "binding per atom, against free atoms": {"r²SCAN+rVV10": 3.03, "PBEsol": 3.88, "rev-vdW-DF2": 3.3, "HSE06+D3(BJ)": 2.27}, "binding against two clusters, of 4 and 2 atoms": {"r²SCAN+rVV10": 1.92, "PBEsol": 1.99, "rev-vdW-DF2": 1.87, "HSE06+D3(BJ)": 1.76}, "binding against two clusters, of 3 and 3 atoms": {"r²SCAN+rVV10": 1.74}}, "agreement_on_the_sign": {"heaped less flat, for the whole cluster (positive if flat is lower)": "the methods disagree", "binding per atom, against lone adatoms": "all 2 methods agree"}, "changes_of_form": ["In PBEsol the flat cluster became heaped.", "In rev-vdW-DF2 the flat cluster became heaped."], "reacted_over_the_lowest_intact_in_r²SCAN+rVV10_eV": -6.5, "structures_in_r²SCAN+rVV10": {"surface_cell_ang": [[14.74, 0.0], [7.37, 12.76]], "flat": {"shape": "three-dimensional", "raised_atoms": 0, "distances_between_neighbours_ang": [2.26, 2.27, 2.35, 2.36, 2.37, 2.38, 2.39, 2.4, 2.48], "each_atom's_nearest_in_the_slab_ang": ["Se 2.38, Se 2.39, Se 2.39, Pt 2.62", "Se 2.50", "Se 2.55", "Se 2.59", "Se 2.39, Se 2.46, Se 2.49, Pt 2.69", "Se 2.37, Se 2.49, Se 2.50, Pt 2.70"], "heights_over_the_clean_slab's_highest_atom_but_H_ang": [0.98, 2.56, 2.62, 2.57, 1.31, 1.31], "largest_move_of_a_slab_atom_but_H_ang": 0.32, "bader_charge_e": 1.57, "atoms'_Hirshfeld_moments_muB": [1.9, 2.2, 2.3, 2.3, 2.0, 2.0], "moment_of_the_cell_muB": 12.4, "work_function_eV": 4.43, "binding_within_the_cluster_lifted_off_and_frozen_eV": 12.2, "binding_of_that_frozen_cluster_to_the_slab_eV": 5.81, "distance_to_its_periodic_image_ang": 10.8, "atoms_from_its_middle_ang": ["Co 1.89 1.03 -0.91", "Co 0.01 1.38 0.66", "Co -1.14 -0.69 0.73", "Co 1.13 -0.58 0.68", "Co 0.06 -2.27 -0.58", "Co -1.97 1.14 -0.58"], "nearest_slab_atoms_ang": ["Se -3.67 2.17 -1.87", "Se 1.98 -1.21 -1.69", "Se -0.02 2.24 -1.68", "Se 3.72 2.11 -2.02", "Se 0.08 -4.30 -1.85", "Se -1.83 -1.09 -1.69", "Pt 1.99 1.10 -3.53", "Pt 0.11 -2.10 -3.26", "Pt -1.74 1.10 -3.27"]}, "heaped": {"shape": "three-dimensional", "raised_atoms": 1, "distances_between_neighbours_ang": [2.34, 2.36, 2.37, 2.37, 2.38, 2.39, 2.41, 2.41, 2.45, 2.48], "each_atom's_nearest_in_the_slab_ang": ["Se 2.95", "Se 2.60, Se 2.82", "Se 2.45, Se 2.53", "Se 2.43, Se 2.48, Se 2.56", "Se 2.44, Se 2.45", "Se 2.38, Se 2.43, Se 2.49, Pt 2.70"], "heights_over_the_clean_slab's_highest_atom_but_H_ang": [2.77, 1.89, 1.72, 1.36, 1.48, 1.11], "largest_move_of_a_slab_atom_but_H_ang": 0.28, "bader_charge_e": 1.47, "atoms'_Hirshfeld_moments_muB": [2.2, 2.2, 2.0, 1.8, 2.0, 1.8], "moment_of_the_cell_muB": 12.0, "highest_filled_and_lowest_empty_level_on_the_mesh_from_the_vacuum_eV": [-4.38, -4.29], "binding_within_the_cluster_lifted_off_and_frozen_eV": 12.7, "binding_of_that_frozen_cluster_to_the_slab_eV": 5.45, "distance_to_its_periodic_image_ang": 10.7, "atoms_from_its_middle_ang": ["Co 0.07 0.04 1.05", "Co -0.79 -1.99 0.17", "Co -2.04 0.11 -0.01", "Co -0.41 1.85 -0.36", "Co 1.89 1.13 -0.24", "Co 1.28 -1.15 -0.61"], "nearest_slab_atoms_ang": ["Se -0.44 -0.07 -1.86", "Se 1.58 -3.26 -1.78", "Se 3.35 -0.23 -1.64", "Se 1.43 3.08 -1.64", "Se -2.09 3.08 -1.71", "Se -3.91 -0.11 -1.69", "Se -2.09 -3.23 -1.71", "Pt 1.62 -1.22 -3.29", "Pt -0.30 2.03 -3.22", "Pt 3.36 1.99 -2.95"]}, "reacted": {"shape": "planar", "distances_between_neighbours_ang": [2.47, 2.47, 2.65, 2.65, 2.67, 2.72, 2.73, 2.74], "each_atom's_nearest_in_the_slab_ang": ["Se 2.31, Se 2.47, Se 2.57, Pt 2.57, Pt 2.66", "Se 2.31, Se 2.32, Se 2.33", "Se 2.31, Se 2.32, Se 2.33", "Se 2.41, Se 2.58, Se 2.58, Pt 2.70, Pt 2.70", "Se 2.33, Se 2.34, Se 2.34, Se 2.47, Se 2.47, Pt 2.49", "Se 2.31, Se 2.47, Se 2.56, Pt 2.57"], "heights_over_the_clean_slab's_highest_atom_but_H_ang": [-0.61, -0.53, -0.53, -0.59, -0.74, -0.61], "slab_bonds_parted": {"Pt–Se": 10}, "largest_move_of_a_slab_atom_but_H_ang": 2.11, "bader_charge_e": 3.49, "atoms'_Hirshfeld_moments_muB": [1.9, 2.0, 2.0, 2.0, -0.6, 1.9], "moment_of_the_cell_muB": 10.0, "highest_filled_and_lowest_empty_level_on_the_mesh_from_the_vacuum_eV": [-5.09, -4.94], "distance_to_its_periodic_image_ang": 9.3, "atoms_from_its_middle_ang": ["Co 0.95 -2.13 -0.01", "Co -1.51 -2.27 0.07", "Co 1.20 2.44 0.08", "Co -0.32 0.19 0.01", "Co -2.64 1.52 -0.14", "Co 2.32 0.24 -0.01"], "nearest_slab_atoms_ang": ["Se 1.12 -0.64 1.75", "Se -2.34 -2.90 -1.99", "Se 1.33 3.48 -1.99", "Se -2.58 -0.47 1.08", "Se -0.89 2.47 1.09", "Se -4.44 2.56 0.91", "Se -0.38 -4.11 0.94", "Se 3.37 2.38 0.94", "Se 3.37 0.23 -2.24", "Se 1.49 -3.03 -2.24", "Se -4.05 0.35 -1.79", "Se -2.33 3.34 -1.79", "Pt -1.65 0.95 -2.35", "Pt 3.34 -1.93 -0.95", "Pt -0.37 -1.37 -2.19", "Pt 1.01 1.01 -2.19", "Pt -0.52 4.48 -0.51", "Pt -4.13 -1.79 -0.52", "Pt -2.30 -5.02 -0.54", "Pt 3.20 4.50 -0.54", "Se 3.27 -3.92 0.56", "Se 5.03 -0.87 0.56", "Pt 5.04 1.32 -0.65", "Pt 1.38 -5.03 -0.66", "Se -4.17 -3.96 0.77", "Se 1.35 5.59 0.77"]}}, "states_in_HSE06+D3(BJ)": {"flat": {"moment_of_the_cell_muB": 14.0, "highest_filled_and_lowest_empty_level_on_the_mesh_from_the_vacuum_eV": [-4.34, -3.92]}, "heaped": {"moment_of_the_cell_muB": 12.0, "highest_filled_and_lowest_empty_level_on_the_mesh_from_the_vacuum_eV": [-4.37, -4.09]}, "clean slab": {"band_edges_from_the_vacuum_on_a_3x3_mesh_through_Gamma_eV": [-6.08, -4.12]}, "D3's_part_of_heaped_less_flat_which_can_jump_with_coordination_eV": -0.04}, "lone_adatom": {"binding_against_the_free_atom_eV": {"r²SCAN+rVV10": 2.53, "HSE06+D3(BJ)": 1.99}, "in_r²SCAN+rVV10": {"each_atom's_nearest_in_the_slab_ang": ["Se 2.31, Se 2.45, Se 2.46, Pt 2.48"], "heights_over_the_clean_slab's_highest_atom_but_H_ang": [0.85], "largest_move_of_a_slab_atom_but_H_ang": 0.62, "bader_charge_e": 0.62, "atoms'_Hirshfeld_moments_muB": [2.1], "moment_of_the_cell_muB": 3.0, "highest_filled_and_lowest_empty_level_on_the_mesh_from_the_vacuum_eV": [-4.87, -4.55]}}, "free_atom's_unpaired_electrons": {"r²SCAN+rVV10": 3.0, "PBEsol": 3.0, "rev-vdW-DF2": 3.0, "HSE06+D3(BJ)": 3.0}, "bulk_metal_cohesive_energy_eV": {"r²SCAN+rVV10": 4.89, "PBEsol": 5.82, "rev-vdW-DF2": 5.17}, "fcc_Co_over_the_hcp_that_is_the_reference_eV": {"r²SCAN+rVV10": -0.04, "PBEsol": 0.02, "rev-vdW-DF2": 0.02}, "clean_slab_in_r²SCAN+rVV10": {"band_edges_from_the_vacuum_on_a_3x3_mesh_through_Gamma_eV": [-5.95, -4.36]}, "other_runs": "Those of the lone adatom, the clean slab and the other references are in this pair's record of two atoms, and each smaller cluster's in its own.", "notes_on_the_results": {"doubts": ["With 6 Co a learned potential gave a lower structure that came too near its periodic image, such as an endless chain, so a larger cell may hold a lower and longer shape.", "With 2, 3, 4, 5 and 6 Co a reacted structure lies lower in r²SCAN+rVV10, so the intact ones that the energies use are only metastable.", "The program questioned the state or energy of the flat cluster of 5 in PBEsol (unconfirmed_state), the heaped cluster of 5 in PBEsol (unconfirmed_state), the flat cluster in HSE06+D3(BJ) (dispersion_reference_change) and the heaped cluster in PBEsol (unconfirmed_state)."]}, "run_times": ["relaxations with a learned potential, and not DFT, 5 runs (54 atoms): 1 to 25 s each on one shared H100.", "search for a cluster's structures on the learned potential PET-MAD-S v1.6.0 (54 atoms): 490 s on 8 vCPUs (AMD EPYC).", "search for a cluster's structures on the learned potential PET-OMat-S v1.0.0 (54 atoms): 313 s on 8 vCPUs (AMD EPYC).", "r²SCAN+rVV10 points of a first look at a cluster, in the DFT code, 10 runs (54 atoms): 378 to 1,434 s each on 8 vCPUs (AMD EPYC, Intel Xeon).", "r²SCAN+rVV10 points of a first look at a cluster (first steps chosen on PET-OMat-S v1.0.0, corrected to them), in the DFT code, 9 runs (54 atoms): 181 to 1,132 s each on 8 vCPUs (AMD EPYC, Intel Xeon).", "r²SCAN+rVV10 points of a first look at a cluster (first steps chosen on PET-MAD-S v1.6.0, corrected to them), in the DFT code, 9 runs (54 atoms): 185 to 1,291 s each on 8 vCPUs (AMD EPYC, AMD EPYC 9755, Intel Xeon).", "r²SCAN+rVV10 points that relax a cluster (first steps chosen on PET-OMat-S v1.0.0, corrected to them), in the DFT code, 3 runs (54 atoms): 600 to 2,387 s each on 8 vCPUs (AMD EPYC, AMD EPYC 9755, Intel Xeon).", "r²SCAN+rVV10 points that relax a cluster, in the DFT code, 3 runs (54 atoms): 745 to 2,139 s each on 8 vCPUs (AMD EPYC, AMD EPYC 9755, Intel Xeon).", "r²SCAN+rVV10 points that relax a cluster (first steps chosen on PET-MAD-S v1.6.0, corrected to them), in the DFT code, 3 runs (54 atoms): 1,026 to 2,360 s each on 8 vCPUs (AMD EPYC, Intel Xeon).", "r²SCAN+rVV10 points that relax a cluster, with the search for lower states (first steps chosen on PET-OMat-S v1.0.0, corrected to them), in the DFT code, 2 runs (54 atoms): 3,039 to 5,774 s each on 16 vCPUs (AMD EPYC, Intel Xeon 6975P-C).", "r²SCAN+rVV10 points that relax a cluster, with the search for lower states (first steps chosen on PET-MAD-S v1.6.0, corrected to them), in the DFT code (54 atoms): 2,775 s on 16 vCPUs (AMD EPYC).", "r²SCAN+rVV10 points that relax a cluster, with the search for lower states, in the DFT code (54 atoms): 1,394 s on 16 vCPUs (AMD EPYC 9755).", "search for a cluster's structures at the lone adatom's depth, on the learned potential PET-MAD-S v1.6.0 (54 atoms): 115 s on 16 vCPUs (Intel Xeon).", "search for a cluster's structures at the lone adatom's depth, on the learned potential PET-OMat-S v1.0.0 (54 atoms): 160 s on 16 vCPUs (AMD EPYC).", "r²SCAN+rVV10 points of a first look at a cluster (first steps chosen on PET-MAD-S v1.6.0, corrected to them), in the DFT code, 5 runs (54 atoms): 23 to 34 s each on one H100.", "r²SCAN+rVV10 points of a first look at a cluster (first steps chosen on PET-OMat-S v1.0.0, corrected to them), in the DFT code, 5 runs (54 atoms): 21 to 31 s each on one H100.", "r²SCAN+rVV10 points that relax a cluster (first steps chosen on PET-MAD-S v1.6.0, corrected to them), in the DFT code, 2 runs (54 atoms): 43 s each on one H100.", "r²SCAN+rVV10 points that relax a cluster (first steps chosen on PET-OMat-S v1.0.0, corrected to them), in the DFT code (54 atoms): 26 s on one H100.", "r²SCAN+rVV10 points that relax a cluster, with the search for lower states (first steps chosen on PET-OMat-S v1.0.0, corrected to them), in the DFT code (54 atoms): 117 s on one H100.", "PBEsol points that relax a cluster, with the search for lower states (first steps chosen on PET-OMat-S v1.0.0, corrected to them), in the DFT code (54 atoms): 800 s on 16 vCPUs (AMD EPYC).", "rev-vdW-DF2 points that relax a cluster, with the search for lower states (first steps chosen on PET-OMat-S v1.0.0, corrected to them), in the DFT code (54 atoms): 2,094 s on 16 vCPUs (Intel Xeon).", "HSE06+D3(BJ) single point of a cluster on its slab, with the search for lower states, in the DFT code, 2 runs (54 atoms): 10,387 to 10,967 s each on 32 vCPUs (AMD EPYC 9755, Intel Xeon).", "r²SCAN+rVV10 single points of a cluster lifted off its slab, with the search for lower states, in the DFT code, 2 runs (6 atoms): 1,317 to 1,569 s each on 8 vCPUs (AMD EPYC 9755, Intel Xeon).", "PBEsol points that relax a cluster, with the search for lower states (first steps chosen on PET-MAD-S v1.6.0, corrected to them), in the DFT code (54 atoms): 1,278 s on 16 vCPUs (AMD EPYC 9755).", "rev-vdW-DF2 points that relax a cluster, with the search for lower states (first steps chosen on PET-MAD-S v1.6.0, corrected to them), in the DFT code (54 atoms): 729 s on 16 vCPUs (AMD EPYC)."]}